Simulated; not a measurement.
{"series": "Clusters of 3 atoms on a free monolayer of MoS₂, with one top S in 16 missing", "what_changes": "the metal", "about": "These values are gathered from the members' own records, and the series may have further members that aren't given here. A pair of members is compared in the methods that have both. The methods disagree on it if two put it in opposite orders, each by more than any stated margin, and it's otherwise too close to tell if one is within that margin. Signs are counted likewise. A percentage is null where the mean size is within the margin. Agreement between methods doesn't show that they're right.", "quantities": [{"quantity": "heaped less flat, for the whole cluster (positive if flat is lower), in eV", "methods_and_checks": ["Slab DFT in our DFT code, on the lowest flat and heaped clusters that a search with learned potentials and DFT found. Each semilocal method relaxed those, and any hybrid's or VASP's values are single points. A positive binding is a gain. One that breaks or much stretches a bond of the slab counts as reacted, and is used only where no other was found, or where most clusters react. A cluster is heaped if an atom sits on top of others, or stands over 1.2 Å above one and clearly further from the slab, so an upright one counts. Any other is called flat, and can be tilted, puckered or even three-dimensional. Either may be a saddle. This method missed our own marks against measurements. In r²SCAN+rVV10, dimers' binding on metals had a median error of 47% (0.09 eV; always guessing the measured median gives 34%), too strong in 6 of 14, with the right sign in 10 of 11 changes over 0.1 eV. Lone atoms' binding, nearly all on metals, had a median error of 26% (0.53 eV; always guessing the measured median gives 15%), too strong in 21 of 26, with the right sign in 48 of 62 changes over 0.1 eV. Whether the flat cluster of six is the lower gave the observed wetting in 50 of 59 pairs, and wrongly said 'wets' in 9 and 'does not wet' in 0, while guessing that metals alone are wetted gets 50. No nitride, silica or passivated face was among these. The search can miss a form's lowest cluster, and the slab, its mesh or a sheet's cell can be too small. A search of twice the effort from another seed, on 25 random pairs whose surface mostly stays intact, ended over 0.1 eV lower for 8 of 129 structures and as much higher for 1 (by at most 1.2 eV, or 11% of that one's binding against free atoms). It found 6 forms that the first hadn't, and missed 3. With a denser mesh (and a metal one layer thicker) or a wider sheet, the binding per atom of 12 clusters of four against free atoms moved by at most 0.09 eV (2%). Heaped less flat moved by at most 0.11 eV (10% of its mean size), but for one case whose new search missed the lowest heap, by 2.0 eV."], "members": [{"member": "Ag", "note": "Its flat form's atoms differ in height by 1.8 Å, so that form isn't a level layer. Its own record lists doubts.", "r²SCAN+rVV10": -0.05, "PBEsol": -0.06, "rev-vdW-DF2": -0.1}, {"member": "Au", "note": "Its flat form's atoms differ in height by 1.8 Å, so that form isn't a level layer. Its own record lists doubts.", "r²SCAN+rVV10": -0.26, "PBEsol": -0.2, "rev-vdW-DF2": -0.27}, {"member": "Bi", "note": "Its flat form's atoms differ in height by 1.2 Å, so that form isn't a level layer. Its own record lists doubts.", "r²SCAN+rVV10": -0.28, "PBEsol": -0.35, "rev-vdW-DF2": -0.24}, {"member": "Cu", "note": "Its own record lists doubts.", "r²SCAN+rVV10": 0.24, "PBEsol": 0.22, "rev-vdW-DF2": -0.06}, {"member": "Fe", "note": "A reacted structure lies 1.0 eV lower in r²SCAN+rVV10. Its own record lists doubts.", "r²SCAN+rVV10": 0.67, "rev-vdW-DF2": 0.64}, {"member": "Ir", "note": "Its own record lists doubts.", "r²SCAN+rVV10": 1.28, "PBEsol": 1.47, "rev-vdW-DF2": 1.03}, {"member": "Mn", "note": "Its flat form's atoms differ in height by 1.2 Å, so that form isn't a level layer. A reacted structure lies 1.8 eV lower in r²SCAN+rVV10. Its own record lists doubts.", "r²SCAN+rVV10": 0.43, "PBEsol": 0.58, "rev-vdW-DF2": 0.33}, {"member": "Mo", "note": "Its flat form's atoms differ in height by 1.4 Å, so that form isn't a level layer. A reacted structure lies 2.1 eV lower in r²SCAN+rVV10. Its own record lists doubts.", "r²SCAN+rVV10": 0.77, "PBEsol": 0.69, "rev-vdW-DF2": 0.54}, {"member": "Nb", "note": "Its flat form's atoms differ in height by 1.1 Å, so that form isn't a level layer. A reacted structure lies 2.6 eV lower in r²SCAN+rVV10. Its own record lists doubts.", "r²SCAN+rVV10": 0.61, "PBEsol": 0.63, "rev-vdW-DF2": 0.5}, {"member": "Ni", "note": "Its own record lists doubts.", "r²SCAN+rVV10": 1.34, "PBEsol": 2.12, "rev-vdW-DF2": 1.46}, {"member": "Pt", "note": "Its own record lists doubts.", "r²SCAN+rVV10": 0.78, "PBEsol": 1.1, "rev-vdW-DF2": 0.53}, {"member": "Re", "note": "Its flat form's atoms differ in height by 1.2 Å, so that form isn't a level layer. A reacted structure lies 1.8 eV lower in r²SCAN+rVV10. Its own record lists doubts.", "r²SCAN+rVV10": 0.3, "PBEsol": 0.36, "rev-vdW-DF2": 0.09}, {"member": "Rh", "note": "Its own record lists doubts.", "r²SCAN+rVV10": 1.86, "PBEsol": 2.25, "rev-vdW-DF2": 1.86}, {"member": "Ru", "note": "Its own record lists doubts.", "r²SCAN+rVV10": 1.24, "PBEsol": 1.47, "rev-vdW-DF2": 1.1}, {"member": "Sb", "note": "Its flat form's atoms differ in height by 1.2 Å, so that form isn't a level layer. Its own record lists doubts.", "r²SCAN+rVV10": -0.8}, {"member": "Sn", "note": "Its flat form's atoms differ in height by 1.8 Å, so that form isn't a level layer. Its own record lists doubts.", "r²SCAN+rVV10": 0.28, "PBEsol": 0.42, "rev-vdW-DF2": 0.36}, {"member": "Ta", "note": "Its flat form's atoms differ in height by 1.2 Å, so that form isn't a level layer. A reacted structure lies 2.8 eV lower in r²SCAN+rVV10. Its own record lists doubts.", "r²SCAN+rVV10": 1.01, "PBEsol": 1.04, "rev-vdW-DF2": 0.86}, {"member": "W", "note": "Its flat form's atoms differ in height by 1.2 Å, so that form isn't a level layer. A reacted structure lies 2.7 eV lower in r²SCAN+rVV10. Its own record lists doubts.", "r²SCAN+rVV10": 0.85, "PBEsol": 0.77, "rev-vdW-DF2": 0.58}], "agreement": {"margin": 0.05, "all methods": {"on_each_member's_sign": {"agree": 15, "disagree": 1, "too_close_to_tell": 1}, "on_each_pair's_order": {"agree": 120, "disagree": 5, "too_close_to_tell": 11}}, "rev-vdW-DF2 against r²SCAN+rVV10": {"on_each_member's_sign": {"agree": 15, "disagree": 1, "too_close_to_tell": 1}, "on_each_pair's_order": {"agree": 122, "disagree": 3, "too_close_to_tell": 11}, "mean_difference": -0.109, "mean_absolute_difference_as_percent_of_the_mean_size": 19.1, "mean_absolute_difference_in_changes_between_members_as_percent_of_their_mean_size": 22.4}, "PBEsol against r²SCAN+rVV10": {"on_each_member's_sign": {"agree": 15, "disagree": 0, "too_close_to_tell": 1}, "on_each_pair's_order": {"agree": 112, "disagree": 2, "too_close_to_tell": 6}, "mean_difference": 0.132, "mean_absolute_difference_as_percent_of_the_mean_size": 22.7, "mean_absolute_difference_in_changes_between_members_as_percent_of_their_mean_size": 32.6}}}, {"quantity": "binding per atom, against lone adatoms, in eV", "methods_and_checks": ["Slab DFT in our DFT code, on the lowest flat and heaped clusters that a search with learned potentials and DFT found. Each semilocal method relaxed those, and any hybrid's or VASP's values are single points. A positive binding is a gain. One that breaks or much stretches a bond of the slab counts as reacted, and is used only where no other was found, or where most clusters react. A cluster is heaped if an atom sits on top of others, or stands over 1.2 Å above one and clearly further from the slab, so an upright one counts. Any other is called flat, and can be tilted, puckered or even three-dimensional. Either may be a saddle. This method missed our own marks against measurements. In r²SCAN+rVV10, dimers' binding on metals had a median error of 47% (0.09 eV; always guessing the measured median gives 34%), too strong in 6 of 14, with the right sign in 10 of 11 changes over 0.1 eV. Lone atoms' binding, nearly all on metals, had a median error of 26% (0.53 eV; always guessing the measured median gives 15%), too strong in 21 of 26, with the right sign in 48 of 62 changes over 0.1 eV. Whether the flat cluster of six is the lower gave the observed wetting in 50 of 59 pairs, and wrongly said 'wets' in 9 and 'does not wet' in 0, while guessing that metals alone are wetted gets 50. No nitride, silica or passivated face was among these. The search can miss a form's lowest cluster, and the slab, its mesh or a sheet's cell can be too small. A search of twice the effort from another seed, on 25 random pairs whose surface mostly stays intact, ended over 0.1 eV lower for 8 of 129 structures and as much higher for 1 (by at most 1.2 eV, or 11% of that one's binding against free atoms). It found 6 forms that the first hadn't, and missed 3. With a denser mesh (and a metal one layer thicker) or a wider sheet, the binding per atom of 12 clusters of four against free atoms moved by at most 0.09 eV (2%). Heaped less flat moved by at most 0.11 eV (10% of its mean size), but for one case whose new search missed the lowest heap, by 2.0 eV."], "members": [{"member": "Ag", "note": "The lone adatom sits in the cell's one vacancy, so a binding against lone adatoms or smaller clusters sets one cluster on one vacancy against parts that each have their own. It's far weaker than the binding of an atom that arrives over the perfect sheet, and a negative value doesn't mean that the atoms repel. Its flat form's atoms differ in height by 1.8 Å, so that form isn't a level layer. Its own record lists doubts.", "r²SCAN+rVV10": -0.48, "PBEsol": -0.44, "rev-vdW-DF2": -0.34}, {"member": "Al", "note": "The lone adatom sits in the cell's one vacancy, so a binding against lone adatoms or smaller clusters sets one cluster on one vacancy against parts that each have their own. It's far weaker than the binding of an atom that arrives over the perfect sheet, and a negative value doesn't mean that the atoms repel. Its flat form's atoms differ in height by 1.4 Å, so that form isn't a level layer. Its own record lists doubts.", "r²SCAN+rVV10": 0.0, "PBEsol": 0.17, "rev-vdW-DF2": 0.2}, {"member": "Au", "note": "The lone adatom sits in the cell's one vacancy, so a binding against lone adatoms or smaller clusters sets one cluster on one vacancy against parts that each have their own. It's far weaker than the binding of an atom that arrives over the perfect sheet, and a negative value doesn't mean that the atoms repel. Its flat form's atoms differ in height by 1.8 Å, so that form isn't a level layer. Its own record lists doubts.", "r²SCAN+rVV10": -0.46, "PBEsol": -0.45, "rev-vdW-DF2": -0.38}, {"member": "Bi", "note": "The lone adatom sits in the cell's one vacancy, so a binding against lone adatoms or smaller clusters sets one cluster on one vacancy against parts that each have their own. It's far weaker than the binding of an atom that arrives over the perfect sheet, and a negative value doesn't mean that the atoms repel. Its flat form's atoms differ in height by 1.2 Å, so that form isn't a level layer. Its own record lists doubts.", "r²SCAN+rVV10": -0.88, "PBEsol": -0.95, "rev-vdW-DF2": -0.82}, {"member": "Cu", "note": "The lone adatom sits in the cell's one vacancy, so a binding against lone adatoms or smaller clusters sets one cluster on one vacancy against parts that each have their own. It's far weaker than the binding of an atom that arrives over the perfect sheet, and a negative value doesn't mean that the atoms repel. Its own record lists doubts.", "r²SCAN+rVV10": -0.29, "PBEsol": -0.27, "rev-vdW-DF2": -0.31}, {"member": "Fe", "note": "The lone adatom sits in the cell's one vacancy, so a binding against lone adatoms or smaller clusters sets one cluster on one vacancy against parts that each have their own. It's far weaker than the binding of an atom that arrives over the perfect sheet, and a negative value doesn't mean that the atoms repel. A reacted structure lies 1.0 eV lower in r²SCAN+rVV10. Its own record lists doubts.", "r²SCAN+rVV10": -0.42, "PBEsol": 0.01, "rev-vdW-DF2": -0.22}, {"member": "In", "note": "The lone adatom sits in the cell's one vacancy, so a binding against lone adatoms or smaller clusters sets one cluster on one vacancy against parts that each have their own. It's far weaker than the binding of an atom that arrives over the perfect sheet, and a negative value doesn't mean that the atoms repel. Its flat form's atoms differ in height by 1.7 Å, so that form isn't a level layer. Its own record lists doubts.", "r²SCAN+rVV10": -0.26, "PBEsol": -0.14, "rev-vdW-DF2": -0.24}, {"member": "Ir", "note": "The lone adatom sits in the cell's one vacancy, so a binding against lone adatoms or smaller clusters sets one cluster on one vacancy against parts that each have their own. It's far weaker than the binding of an atom that arrives over the perfect sheet, and a negative value doesn't mean that the atoms repel. Its own record lists doubts.", "r²SCAN+rVV10": -0.12, "PBEsol": 0.09, "rev-vdW-DF2": -0.09}, {"member": "Mn", "note": "The lone adatom sits in the cell's one vacancy, so a binding against lone adatoms or smaller clusters sets one cluster on one vacancy against parts that each have their own. It's far weaker than the binding of an atom that arrives over the perfect sheet, and a negative value doesn't mean that the atoms repel. Its flat form's atoms differ in height by 1.2 Å, so that form isn't a level layer. A reacted structure lies 1.8 eV lower in r²SCAN+rVV10. Its own record lists doubts.", "r²SCAN+rVV10": -1.01, "PBEsol": -0.83, "rev-vdW-DF2": -0.88}, {"member": "Mo", "note": "The lone adatom sits in the cell's one vacancy, so a binding against lone adatoms or smaller clusters sets one cluster on one vacancy against parts that each have their own. It's far weaker than the binding of an atom that arrives over the perfect sheet, and a negative value doesn't mean that the atoms repel. Its flat form's atoms differ in height by 1.4 Å, so that form isn't a level layer. A reacted structure lies 2.1 eV lower in r²SCAN+rVV10. Its own record lists doubts.", "r²SCAN+rVV10": -0.2, "PBEsol": 0.15, "rev-vdW-DF2": 0.08}, {"member": "Nb", "note": "The lone adatom sits in the cell's one vacancy, so a binding against lone adatoms or smaller clusters sets one cluster on one vacancy against parts that each have their own. It's far weaker than the binding of an atom that arrives over the perfect sheet, and a negative value doesn't mean that the atoms repel. Its flat form's atoms differ in height by 1.1 Å, so that form isn't a level layer. A reacted structure lies 2.6 eV lower in r²SCAN+rVV10. Its own record lists doubts.", "r²SCAN+rVV10": -0.77, "PBEsol": -0.48, "rev-vdW-DF2": -0.54}, {"member": "Ni", "note": "The lone adatom sits in the cell's one vacancy, so a binding against lone adatoms or smaller clusters sets one cluster on one vacancy against parts that each have their own. It's far weaker than the binding of an atom that arrives over the perfect sheet, and a negative value doesn't mean that the atoms repel. Its own record lists doubts.", "r²SCAN+rVV10": -0.37, "PBEsol": -0.21, "rev-vdW-DF2": -0.42}, {"member": "Pd", "note": "The lone adatom sits in the cell's one vacancy, so a binding against lone adatoms or smaller clusters sets one cluster on one vacancy against parts that each have their own. It's far weaker than the binding of an atom that arrives over the perfect sheet, and a negative value doesn't mean that the atoms repel. Its flat form's atoms differ in height by 1.3 Å, so that form isn't a level layer. Its own record lists doubts.", "r²SCAN+rVV10": -1.15, "PBEsol": -1.08, "rev-vdW-DF2": -1.11}, {"member": "Pt", "note": "The lone adatom sits in the cell's one vacancy, so a binding against lone adatoms or smaller clusters sets one cluster on one vacancy against parts that each have their own. It's far weaker than the binding of an atom that arrives over the perfect sheet, and a negative value doesn't mean that the atoms repel. Its own record lists doubts.", "r²SCAN+rVV10": -1.18, "PBEsol": -1.03, "rev-vdW-DF2": -1.18}, {"member": "Re", "note": "The lone adatom sits in the cell's one vacancy, so a binding against lone adatoms or smaller clusters sets one cluster on one vacancy against parts that each have their own. It's far weaker than the binding of an atom that arrives over the perfect sheet, and a negative value doesn't mean that the atoms repel. Its flat form's atoms differ in height by 1.2 Å, so that form isn't a level layer. A reacted structure lies 1.8 eV lower in r²SCAN+rVV10. Its own record lists doubts.", "r²SCAN+rVV10": 0.0, "PBEsol": 0.45, "rev-vdW-DF2": 0.33}, {"member": "Rh", "note": "The lone adatom sits in the cell's one vacancy, so a binding against lone adatoms or smaller clusters sets one cluster on one vacancy against parts that each have their own. It's far weaker than the binding of an atom that arrives over the perfect sheet, and a negative value doesn't mean that the atoms repel. Its own record lists doubts.", "r²SCAN+rVV10": -0.46, "PBEsol": -0.21, "rev-vdW-DF2": -0.36}, {"member": "Ru", "note": "The lone adatom sits in the cell's one vacancy, so a binding against lone adatoms or smaller clusters sets one cluster on one vacancy against parts that each have their own. It's far weaker than the binding of an atom that arrives over the perfect sheet, and a negative value doesn't mean that the atoms repel. Its own record lists doubts.", "r²SCAN+rVV10": -0.47, "PBEsol": -0.01, "rev-vdW-DF2": -0.17}, {"member": "Sb", "note": "The lone adatom sits in the cell's one vacancy, so a binding against lone adatoms or smaller clusters sets one cluster on one vacancy against parts that each have their own. It's far weaker than the binding of an atom that arrives over the perfect sheet, and a negative value doesn't mean that the atoms repel. Its flat form's atoms differ in height by 1.2 Å, so that form isn't a level layer. Its own record lists doubts.", "r²SCAN+rVV10": -0.81, "PBEsol": -0.91, "rev-vdW-DF2": -0.79}, {"member": "Sn", "note": "The lone adatom sits in the cell's one vacancy, so a binding against lone adatoms or smaller clusters sets one cluster on one vacancy against parts that each have their own. It's far weaker than the binding of an atom that arrives over the perfect sheet, and a negative value doesn't mean that the atoms repel. Its flat form's atoms differ in height by 1.8 Å, so that form isn't a level layer. Its own record lists doubts.", "r²SCAN+rVV10": -0.52, "PBEsol": -0.43, "rev-vdW-DF2": -0.45}, {"member": "Ta", "note": "The lone adatom sits in the cell's one vacancy, so a binding against lone adatoms or smaller clusters sets one cluster on one vacancy against parts that each have their own. It's far weaker than the binding of an atom that arrives over the perfect sheet, and a negative value doesn't mean that the atoms repel. Its flat form's atoms differ in height by 1.2 Å, so that form isn't a level layer. A reacted structure lies 2.8 eV lower in r²SCAN+rVV10. Its own record lists doubts.", "r²SCAN+rVV10": -0.48, "PBEsol": -0.3, "rev-vdW-DF2": -0.33}, {"member": "Ti", "note": "The lone adatom sits in the cell's one vacancy, so a binding against lone adatoms or smaller clusters sets one cluster on one vacancy against parts that each have their own. It's far weaker than the binding of an atom that arrives over the perfect sheet, and a negative value doesn't mean that the atoms repel. Its flat form's atoms differ in height by 1.1 Å, so that form isn't a level layer. Its own record lists doubts.", "r²SCAN+rVV10": -1.29, "PBEsol": -1.29, "rev-vdW-DF2": -1.32}, {"member": "W", "note": "The lone adatom sits in the cell's one vacancy, so a binding against lone adatoms or smaller clusters sets one cluster on one vacancy against parts that each have their own. It's far weaker than the binding of an atom that arrives over the perfect sheet, and a negative value doesn't mean that the atoms repel. Its flat form's atoms differ in height by 1.2 Å, so that form isn't a level layer. A reacted structure lies 2.7 eV lower in r²SCAN+rVV10. Its own record lists doubts.", "r²SCAN+rVV10": 0.36, "PBEsol": 0.52, "rev-vdW-DF2": 0.5}, {"member": "Zn", "note": "The lone adatom sits in the cell's one vacancy, so a binding against lone adatoms or smaller clusters sets one cluster on one vacancy against parts that each have their own. It's far weaker than the binding of an atom that arrives over the perfect sheet, and a negative value doesn't mean that the atoms repel. Its flat form's atoms differ in height by 1.1 Å, so that form isn't a level layer. Its own record lists doubts.", "r²SCAN+rVV10": -0.08, "PBEsol": -0.06, "rev-vdW-DF2": 0.1}], "agreement": {"margin": 0.04, "all methods": {"on_each_member's_sign": {"agree": 16, "disagree": 3, "too_close_to_tell": 4}, "on_each_pair's_order": {"agree": 207, "disagree": 20, "too_close_to_tell": 26}}, "PBEsol against r²SCAN+rVV10": {"on_each_member's_sign": {"agree": 17, "disagree": 2, "too_close_to_tell": 4}, "on_each_pair's_order": {"agree": 212, "disagree": 14, "too_close_to_tell": 27}, "mean_difference": 0.158, "mean_absolute_difference_as_percent_of_the_mean_size": 33.0, "mean_absolute_difference_in_changes_between_members_as_percent_of_their_mean_size": 37.7}, "rev-vdW-DF2 against r²SCAN+rVV10": {"on_each_member's_sign": {"agree": 19, "disagree": 2, "too_close_to_tell": 2}, "on_each_pair's_order": {"agree": 217, "disagree": 10, "too_close_to_tell": 26}, "mean_difference": 0.113, "mean_absolute_difference_as_percent_of_the_mean_size": 23.2, "mean_absolute_difference_in_changes_between_members_as_percent_of_their_mean_size": 26.3}}}, {"quantity": "energy per atom over the bulk metal, in eV", "methods_and_checks": ["Slab DFT in our DFT code, on the lowest flat and heaped clusters that a search with learned potentials and DFT found. Each semilocal method relaxed those, and any hybrid's or VASP's values are single points. A positive binding is a gain. One that breaks or much stretches a bond of the slab counts as reacted, and is used only where no other was found, or where most clusters react. A cluster is heaped if an atom sits on top of others, or stands over 1.2 Å above one and clearly further from the slab, so an upright one counts. Any other is called flat, and can be tilted, puckered or even three-dimensional. Either may be a saddle. This method missed our own marks against measurements. In r²SCAN+rVV10, dimers' binding on metals had a median error of 47% (0.09 eV; always guessing the measured median gives 34%), too strong in 6 of 14, with the right sign in 10 of 11 changes over 0.1 eV. Lone atoms' binding, nearly all on metals, had a median error of 26% (0.53 eV; always guessing the measured median gives 15%), too strong in 21 of 26, with the right sign in 48 of 62 changes over 0.1 eV. Whether the flat cluster of six is the lower gave the observed wetting in 50 of 59 pairs, and wrongly said 'wets' in 9 and 'does not wet' in 0, while guessing that metals alone are wetted gets 50. No nitride, silica or passivated face was among these. The search can miss a form's lowest cluster, and the slab, its mesh or a sheet's cell can be too small. A search of twice the effort from another seed, on 25 random pairs whose surface mostly stays intact, ended over 0.1 eV lower for 8 of 129 structures and as much higher for 1 (by at most 1.2 eV, or 11% of that one's binding against free atoms). It found 6 forms that the first hadn't, and missed 3. With a denser mesh (and a metal one layer thicker) or a wider sheet, the binding per atom of 12 clusters of four against free atoms moved by at most 0.09 eV (2%). Heaped less flat moved by at most 0.11 eV (10% of its mean size), but for one case whose new search missed the lowest heap, by 2.0 eV."], "members": [{"member": "Ag", "note": "Its flat form's atoms differ in height by 1.8 Å, so that form isn't a level layer. Its own record lists doubts.", "r²SCAN+rVV10": 0.98, "PBEsol": 0.95, "rev-vdW-DF2": 0.83}, {"member": "Al", "note": "Its flat form's atoms differ in height by 1.4 Å, so that form isn't a level layer. Its own record lists doubts.", "r²SCAN+rVV10": 0.76, "PBEsol": 0.68, "rev-vdW-DF2": 0.56}, {"member": "Au", "note": "Its flat form's atoms differ in height by 1.8 Å, so that form isn't a level layer. Its own record lists doubts.", "r²SCAN+rVV10": 1.03, "PBEsol": 0.96, "rev-vdW-DF2": 0.86}, {"member": "Cu", "note": "Its own record lists doubts.", "r²SCAN+rVV10": 1.11, "PBEsol": 1.07, "rev-vdW-DF2": 1.02}, {"member": "Fe", "note": "A reacted structure lies 1.0 eV lower in r²SCAN+rVV10. Its own record lists doubts.", "r²SCAN+rVV10": 1.54, "PBEsol": 1.42, "rev-vdW-DF2": 1.5}, {"member": "Ir", "note": "Its own record lists doubts.", "r²SCAN+rVV10": 2.25, "PBEsol": 2.13, "rev-vdW-DF2": 2.16}, {"member": "Mo", "note": "Its flat form's atoms differ in height by 1.4 Å, so that form isn't a level layer. A reacted structure lies 2.1 eV lower in r²SCAN+rVV10. Its own record lists doubts.", "r²SCAN+rVV10": 2.51, "PBEsol": 2.5, "rev-vdW-DF2": 2.45}, {"member": "Nb", "note": "Its flat form's atoms differ in height by 1.1 Å, so that form isn't a level layer. A reacted structure lies 2.6 eV lower in r²SCAN+rVV10. Its own record lists doubts.", "r²SCAN+rVV10": 2.0, "PBEsol": 2.0, "rev-vdW-DF2": 1.98}, {"member": "Ni", "note": "Its own record lists doubts.", "r²SCAN+rVV10": 1.02, "PBEsol": 0.8, "rev-vdW-DF2": 0.89}, {"member": "Pd", "note": "Its flat form's atoms differ in height by 1.3 Å, so that form isn't a level layer. Its own record lists doubts.", "r²SCAN+rVV10": 1.03, "PBEsol": 0.95, "rev-vdW-DF2": 0.94}, {"member": "Pt", "note": "Its own record lists doubts.", "r²SCAN+rVV10": 1.47, "PBEsol": 1.32, "rev-vdW-DF2": 1.38}, {"member": "Re", "note": "Its flat form's atoms differ in height by 1.2 Å, so that form isn't a level layer. A reacted structure lies 1.8 eV lower in r²SCAN+rVV10. Its own record lists doubts.", "r²SCAN+rVV10": 3.25, "PBEsol": 3.2, "rev-vdW-DF2": 3.15}, {"member": "Rh", "note": "Its own record lists doubts.", "r²SCAN+rVV10": 1.51, "PBEsol": 1.44, "rev-vdW-DF2": 1.49}, {"member": "Ru", "note": "Its own record lists doubts.", "r²SCAN+rVV10": 2.28, "PBEsol": 2.34, "rev-vdW-DF2": 2.34}, {"member": "Ta", "note": "Its flat form's atoms differ in height by 1.2 Å, so that form isn't a level layer. A reacted structure lies 2.8 eV lower in r²SCAN+rVV10. Its own record lists doubts.", "r²SCAN+rVV10": 2.51, "PBEsol": 2.43, "rev-vdW-DF2": 2.39}, {"member": "Ti", "note": "Its flat form's atoms differ in height by 1.1 Å, so that form isn't a level layer. Its own record lists doubts.", "r²SCAN+rVV10": 1.0, "PBEsol": 1.17, "rev-vdW-DF2": 1.15}, {"member": "W", "note": "Its flat form's atoms differ in height by 1.2 Å, so that form isn't a level layer. A reacted structure lies 2.7 eV lower in r²SCAN+rVV10. Its own record lists doubts.", "r²SCAN+rVV10": 3.3, "PBEsol": 3.15, "rev-vdW-DF2": 3.08}, {"member": "Zn", "note": "Its flat form's atoms differ in height by 1.1 Å, so that form isn't a level layer. Its own record lists doubts.", "r²SCAN+rVV10": 0.67, "PBEsol": 0.68, "rev-vdW-DF2": 0.47}], "agreement": {"margin": 0.04, "all methods": {"on_each_member's_sign": {"agree": 18, "disagree": 0}, "on_each_pair's_order": {"agree": 136, "disagree": 3, "too_close_to_tell": 14}}, "PBEsol against r²SCAN+rVV10": {"on_each_member's_sign": {"agree": 18, "disagree": 0}, "on_each_pair's_order": {"agree": 136, "disagree": 2, "too_close_to_tell": 15}, "mean_difference": -0.0572, "mean_absolute_difference_as_percent_of_the_mean_size": 5.0, "mean_absolute_difference_in_changes_between_members_as_percent_of_their_mean_size": 10.2}, "rev-vdW-DF2 against r²SCAN+rVV10": {"on_each_member's_sign": {"agree": 18, "disagree": 0}, "on_each_pair's_order": {"agree": 138, "disagree": 2, "too_close_to_tell": 13}, "mean_difference": -0.0878, "mean_absolute_difference_as_percent_of_the_mean_size": 6.6, "mean_absolute_difference_in_changes_between_members_as_percent_of_their_mean_size": 11.0}}}]}